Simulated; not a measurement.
{"property": "nucleation of a metal on a surface: a small cluster, flat against heaped", "metal": "Zn", "atoms": 6, "substrate": "Cu(111)", "series": ["Zn clusters on Cu(111), by the number of atoms", "Clusters of 6 atoms on Cu(111), by the metal", "Clusters of 6 Zn atoms, by the substrate"], "slab": "The slab was cut from the bulk crystal, and its lowest 32 atoms are held. Its cell has 64 atoms.", "method": "Plane-wave PAW DFT, with a dipole correction, a 3×3 k-mesh and 0.15 eV of Gaussian smearing, from which the energies are extrapolated to none. r²SCAN+rVV10 (cutoff 450 eV) chose the structures. RPBE (420 eV) and PBEsol (420 eV) relaxed those again wherever they give a value, with no wider search. Each of these has its own lattice constant. In the DFT code each final energy had a search for lower electronic states with collinear spins, which doesn't try every magnetic order. There is no spin–orbit, zero-point or thermal term, and no vibrations were calculated. The free atom is in each method's lowest state, which needn't be the real atom's.", "search": "The learned potentials PET-MAD-S v1.6.0 and PET-OMat-S v1.0.0 (with D3) relaxed 200 random, grown and altered starts, and any that split or came within 4.3 Å of its periodic image was dropped. r²SCAN+rVV10 at 450 eV on a 2×2 k-mesh shifted off Γ began to relax 22 of their low structures, and went on with 8, of which 4 had the full settings. A potential also chose some of the relaxations' steps, but every structure here ends on DFT's own forces (at most 0.06 eV/Å, or 0.08 in the other relaxed methods).", "definitions": "A cluster is heaped if an atom sits on top of others, or stands over 1.2 Å above one and clearly further from the slab, so an upright one counts. Any other is called flat, and can be tilted, puckered or even three-dimensional. Either may be a saddle. One under which a bond of the slab has parted counts apart, as reacted. Reactions, alloying and defects weren't searched for. But for their difference, the energies are of the lower of flat and heaped, and a positive binding is a gain.", "known_errors": "This method missed our own marks against measurements. In r²SCAN+rVV10, dimers' binding on metals had a median error of 47% (0.09 eV; always guessing the measured median gives 34%), too strong in 6 of 14, with the right sign in 10 of 11 changes over 0.1 eV. Lone atoms' binding, nearly all on metals, had a median error of 26% (0.53 eV; always guessing the measured median gives 15%), too strong in 21 of 26, with the right sign in 48 of 62 changes over 0.1 eV. Whether the flat cluster of six is the lower gave the observed wetting in 50 of 59 pairs, and wrongly said 'wets' in 9 and 'does not wet' in 0, while guessing that metals alone are wetted gets 50. No nitride, silica or passivated face was among these. A search of twice the effort from another seed, on 25 random pairs of this sort, ended over 0.1 eV lower for 8 of 129 structures and as much higher for 1 (by at most 1.2 eV, or 11% of that one's binding against free atoms). It found 6 forms that the first hadn't, and missed 3. With a denser mesh (and a metal one layer thicker) or a wider sheet, the binding per atom of 12 clusters of four against free atoms moved by at most 0.09 eV (2%). Heaped less flat moved by at most 0.11 eV (10% of its mean size), but for one case whose new search missed the lowest heap, by 2.0 eV.", "doubts": ["Some of these results are doubtful; see the notes after them."], "energies_eV": {"heaped less flat, for the whole cluster (positive if flat is lower)": {"r²SCAN+rVV10": 0.07, "RPBE": 0.03, "PBEsol": 0.09}, "binding per atom, against lone adatoms": {"r²SCAN+rVV10": 0.16, "RPBE": 0.05, "PBEsol": 0.17}, "binding of the last atom, against a lone adatom": {"r²SCAN+rVV10": 0.38, "RPBE": 0.19, "PBEsol": 0.37}, "energy per atom over the bulk metal": {"r²SCAN+rVV10": 0.0, "RPBE": -0.04, "PBEsol": 0.0}, "binding per atom, against free atoms": {"r²SCAN+rVV10": 1.68, "RPBE": 0.78, "PBEsol": 1.58}, "binding against two clusters, of 4 and 2 atoms": {"r²SCAN+rVV10": 0.71, "RPBE": 0.43, "PBEsol": 0.69}, "binding against two clusters, of 3 and 3 atoms": {"r²SCAN+rVV10": 0.43, "RPBE": 0.21, "PBEsol": 0.43}}, "agreement_on_the_sign": {"heaped less flat, for the whole cluster (positive if flat is lower)": "too close to tell, as a value is within 0.05 eV of zero", "binding per atom, against lone adatoms": "all 3 methods agree"}, "structures_in_r²SCAN+rVV10": {"surface_cell_ang": [[10.07, 0.0], [5.04, 8.72]], "flat": {"shape": "planar", "raised_atoms": 0, "distances_between_neighbours_ang": [2.56, 2.56, 2.56, 2.56, 2.56, 2.56, 2.66, 2.66, 2.66], "each_atom's_nearest_in_the_slab_ang": ["Cu 2.51, Cu 2.51, Cu 2.64", "Cu 2.42, Cu 2.47, Cu 2.47", "Cu 2.51, Cu 2.51, Cu 2.64", "Cu 2.51, Cu 2.51, Cu 2.64", "Cu 2.42, Cu 2.47, Cu 2.47", "Cu 2.42, Cu 2.47, Cu 2.47"], "heights_over_the_clean_slab's_highest_atom_but_H_ang": [2.07, 1.96, 2.07, 2.07, 1.96, 1.96], "largest_move_of_a_slab_atom_but_H_ang": 0.08, "bader_charge_e": 0.6, "atoms'_Hirshfeld_moments_muB": [0.0, 0.0, 0.0, 0.0, 0.0, 0.0], "moment_of_the_cell_muB": 0.0, "work_function_eV": 4.3, "binding_within_the_cluster_lifted_off_and_frozen_eV": 1.61, "binding_of_that_frozen_cluster_to_the_slab_eV": 8.48, "distance_to_its_periodic_image_ang": 5.0, "atoms_from_its_middle_ang": ["Zn -1.33 0.77 0.05", "Zn 0.00 2.95 -0.05", "Zn 1.33 0.77 0.06", "Zn 0.00 -1.53 0.05", "Zn 2.55 -1.47 -0.06", "Zn -2.56 -1.48 -0.06"], "nearest_slab_atoms_ang": ["Cu -3.80 -2.19 -2.00", "Cu 0.00 4.38 -2.00", "Cu 3.80 -2.19 -2.00", "Cu 1.25 -2.23 -2.01", "Cu -1.31 2.20 -2.01", "Cu 2.56 0.03 -2.01", "Cu 1.31 2.20 -2.01", "Cu -1.25 -2.23 -2.01", "Cu -2.56 0.03 -2.01", "Cu 0.00 0.00 -2.09"]}, "heaped": {"shape": "three-dimensional", "raised_atoms": 1, "distances_between_neighbours_ang": [2.47, 2.52, 2.52, 2.6, 2.6, 2.61, 2.61, 2.66, 2.71, 2.72], "each_atom's_nearest_in_the_slab_ang": ["Cu 2.40, Cu 2.48, Cu 2.59", "Cu 2.41, Cu 2.52, Cu 2.55", "Cu 3.34", "Cu 2.41, Cu 2.52, Cu 2.55", "Cu 2.40, Cu 2.47, Cu 2.60", "Cu 2.41, Cu 2.50, Cu 2.50"], "heights_over_the_clean_slab's_highest_atom_but_H_ang": [2.0, 2.02, 3.17, 2.02, 2.0, 1.95], "largest_move_of_a_slab_atom_but_H_ang": 0.08, "bader_charge_e": 0.62, "atoms'_Hirshfeld_moments_muB": [0.0, 0.0, 0.0, 0.0, 0.0, 0.0], "moment_of_the_cell_muB": 0.0, "work_function_eV": 4.2, "binding_within_the_cluster_lifted_off_and_frozen_eV": 1.81, "binding_of_that_frozen_cluster_to_the_slab_eV": 8.21, "distance_to_its_periodic_image_ang": 5.6, "atoms_from_its_middle_ang": ["Zn -1.33 1.76 -0.19", "Zn 2.26 -0.66 -0.18", "Zn 0.00 -0.03 0.98", "Zn -2.26 -0.66 -0.17", "Zn 1.33 1.76 -0.19", "Zn 0.00 -2.17 -0.24"], "nearest_slab_atoms_ang": ["Cu -1.26 3.09 -2.20", "Cu 1.26 3.09 -2.20", "Cu 0.00 -3.56 -2.21", "Cu 1.25 -1.36 -2.25", "Cu -1.25 -1.36 -2.25", "Cu 2.55 0.87 -2.15", "Cu -2.55 0.87 -2.15", "Cu 3.77 -1.32 -2.12", "Cu -3.77 -1.32 -2.12", "Cu 0.00 0.86 -2.23", "Cu 3.77 3.03 -2.15", "Cu -3.77 3.03 -2.15"]}}, "lone_adatom": {"binding_against_the_free_atom_eV": {"r²SCAN+rVV10": 1.52, "RPBE": 0.73, "PBEsol": 1.41}, "in_r²SCAN+rVV10": {"each_atom's_nearest_in_the_slab_ang": ["Cu 2.41, Cu 2.41, Cu 2.41"], "heights_over_the_clean_slab's_highest_atom_but_H_ang": [1.89], "largest_move_of_a_slab_atom_but_H_ang": 0.03, "bader_charge_e": 0.2, "atoms'_Hirshfeld_moments_muB": [0.0], "moment_of_the_cell_muB": 0.0, "work_function_eV": 4.44}}, "free_atom's_unpaired_electrons": {"r²SCAN+rVV10": 0.0, "RPBE": 0.0, "PBEsol": 0.0}, "bulk_metal_cohesive_energy_eV": {"r²SCAN+rVV10": 1.69, "RPBE": 0.74, "PBEsol": 1.58}, "clean_slab_in_r²SCAN+rVV10": {"work_function_eV": 4.93}, "other_runs": "Those of the lone adatom, the clean slab and the other references are in this pair's record of two atoms, and each smaller cluster's in its own.", "notes_on_the_results": {"doubts": ["With 4, 5 and 6 Zn a learned potential gave a lower structure that came too near its periodic image, such as an endless chain, so a larger cell may hold a lower and longer shape."]}, "run_times": ["search for a cluster's structures on the learned potential PET-MAD-S v1.6.0 (70 atoms): 334 s on 8 vCPUs (Intel Xeon).", "search for a cluster's structures on the learned potential PET-OMat-S v1.0.0 (70 atoms): 190 s on 8 vCPUs (Intel Xeon).", "r²SCAN+rVV10 points of a first look at a cluster (first steps chosen on PET-MAD-S v1.6.0, corrected to them), in the DFT code, 10 runs (70 atoms): 17 to 28 s each on one H100.", "r²SCAN+rVV10 points of a first look at a cluster (first steps chosen on PET-OMat-S v1.0.0, corrected to them), in the DFT code, 12 runs (70 atoms): 16 to 21 s each on one H100.", "r²SCAN+rVV10 points that relax a cluster (first steps chosen on PET-MAD-S v1.6.0, corrected to them), in the DFT code, 2 runs (70 atoms): 20 to 23 s each on one H100.", "r²SCAN+rVV10 points that relax a cluster, with the search for lower states (first steps chosen on PET-MAD-S v1.6.0, corrected to them), in the DFT code, 3 runs (70 atoms): 35 to 40 s each on one H100.", "r²SCAN+rVV10 points that relax a cluster, with the search for lower states (first steps chosen on PET-OMat-S v1.0.0, corrected to them), in the DFT code (70 atoms): 47 s on one H100.", "RPBE points that relax a cluster, with the search for lower states (first steps chosen on PET-MAD-S v1.6.0, corrected to them), in the DFT code (70 atoms): 27 s on one H100.", "PBEsol points that relax a cluster, with the search for lower states (first steps chosen on PET-MAD-S v1.6.0, corrected to them), in the DFT code (70 atoms): 23 s on one H100.", "r²SCAN+rVV10 single points of a cluster lifted off its slab, with the search for lower states, in the DFT code, 2 runs (6 atoms): 9 to 11 s each on one H100.", "RPBE points that relax a cluster, with the search for lower states (first steps chosen on PET-OMat-S v1.0.0, corrected to them), in the DFT code (70 atoms): 24 s on one H100.", "PBEsol points that relax a cluster, with the search for lower states (first steps chosen on PET-OMat-S v1.0.0, corrected to them), in the DFT code (70 atoms): 21 s on one H100."]}